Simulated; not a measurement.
{"formula": "Cs2TaAt6", "space_group": "I4/mmm", "property": "Bader charges", "method": {"name": "r²SCAN+rVV10, with Bader's analysis of the density", "program": "our DFT code", "known_error": "In our tests on over 100 crystals, our DFT code's and VASP's mean charges of an element differed by 0.01 e in the median, and by about 0.3 e at most, in perchlorates, where our DFT code's match a calculation with all the electrons."}, "notes": ["A Bader charge is not an oxidation state: in a salt it's usually smaller, and in an alloy it also counts how the atoms share the space.", "Our own script averages the atoms' charges, and gives any maximum of the density on a bond between two like atoms of a non-metal or metalloid to those atoms.", "The values leave out spin–orbit coupling.", "The remaining notes are on the crystal's structure and ground state.", "Nearly all the compounds of At from which the hull is built are copies of like elements' compounds, so a missing competing phase is likelier than usual.", "Spin–orbit coupling, left out unless a result names it, is strong in At. In our r²SCAN tests it raised four astatides' formation energies by 0.2 eV per At atom, lowered KAtF₄'s by as much, and narrowed the astatides' gaps by up to 0.9 eV.", "The ground state's band edges weren't searched for again with spin–orbit coupling, so its gap with that may be too wide. The ground state's two gaps alone don't show whether spin–orbit coupling has inverted the bands.", "The magnetic orders were compared without spin–orbit coupling, which is strong on Ta, and can change which is lowest.", "r²SCAN+rVV10 can choose the wrong magnetic order, or give one to a crystal that really has none."], "caution": "The crystal's structure or ground state is in some doubt; see the notes after the results.", "structure": {"cell": {"a": 8.497, "c": 11.3}, "sites": [["Cs", "4d", 0, 0.5, 0.25], ["Ta", "2a", 0, 0, 0], ["At", "4e", 0, 0, 0.2532], ["At", "8h", 0.2425, 0.2425, 0]], "relaxed_in": "r²SCAN+rVV10", "starting_structure": "a guess, made by putting other elements into another crystal's structure, with its cell estimated from like compounds, by learned potentials and a fit to DFT's volumes"}, "values": {"mean_charges_e": {"Cs": 0.82, "Ta": 1.54, "At": -0.53}, "mean_basin_volumes_Å3": {"Cs": 40.3, "Ta": 17.0, "At": 51.7}}, "ground_state": {"method": "r²SCAN+rVV10", "program": "our DFT code", "energy_above_hull_meV_per_atom": 0, "magnetic_order": "antiferromagnetic", "kind_of_order_is_decided_in_this_method": false}, "notes_on_the_results": {"notes": ["The remaining notes are on the crystal's structure and ground state.", "The crystal's relaxation began in space group Fm-3m with 9 atoms in the primitive cell, and didn't keep that symmetry.", "The magnetic order is undecided, since the lowest states are too close to rank with confidence.", "Calculated moments can open a gap as narrow as this crystal's in one that is really a metal, as r²SCAN's do in TaSe₂, though a real gap may also be wider."]}, "run_times": {"this_property": ["Our DFT code, r²SCAN+rVV10 single point with Bader charges (18 atoms, 54 k-points, spin-polarised): 63 s on 16 vCPUs (Intel Xeon)."]}}